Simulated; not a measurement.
{"series": "Guests on sites of Ti at the top of the slip by 1/2[1 -1 0] on (1 1 0) in rock-salt TiN", "what_changes": "the guest", "about": "These values are gathered from the members' own records, and the series may have further members that aren't given here. A pair of members is compared in the methods that have both. The methods disagree on it if two put it in opposite orders, each by more than any stated margin, and it's otherwise too close to tell if one is within that margin. Signs are counted likewise. A percentage is null where the mean size is within the margin. Agreement between methods doesn't show that they're right.", "quantities": [{"quantity": "the segregation energy on the site nearest the fault's middle, in eV", "methods_and_checks": ["Each energy is against a site far from the fault, and is negative where the fault binds the guest. r²SCAN relaxed a member in our DFT code, with plane waves and PAW, and any other functional is a single point on that structure, scaled to its own volume but for HSE06 and TASK. These segregation energies haven't been checked against measurements."], "members": [{"member": "a vacancy of Ti", "r2SCAN": -0.14, "PBEsol": -0.095, "RPBE": -0.132}, {"member": "Al on a site of Ti", "r2SCAN": -0.017, "PBEsol": 0.026, "RPBE": 0.006}, {"member": "Si on a site of Ti", "note": "The two farthest sites differ by 0.064 eV, or 17% of the largest energy near the fault, so the reference is that uncertain.", "r2SCAN": -0.366, "PBEsol": -0.212, "RPBE": -0.274}, {"member": "Sc on a site of Ti", "r2SCAN": 0.202, "PBEsol": 0.176, "RPBE": 0.186}, {"member": "V on a site of Ti", "note": "In PBEsol the largest moments at the main sites are 0, 0 and 0 μB, unlike r²SCAN's, so its energies are of another magnetic state. In RPBE the largest moments at the main sites are 0.97, 0 and 0.96 μB, unlike r²SCAN's, so its energies are of another magnetic state.", "r2SCAN": -0.091, "PBEsol": -0.279, "RPBE": -0.238}, {"member": "Cr on a site of Ti", "note": "In PBEsol the largest moments at the main sites are 1.83, 1.82 and 1.85 μB, unlike r²SCAN's, so its energies are of another magnetic state.", "r2SCAN": -0.27, "PBEsol": -0.442, "RPBE": -0.389}, {"member": "Mn on a site of Ti", "note": "In PBEsol the largest moments at the main sites are 3.16, 2.63 and 2.87 μB, unlike r²SCAN's, so its energies are of another magnetic state.", "r2SCAN": -0.501, "PBEsol": -0.778, "RPBE": -0.609}, {"member": "Fe on a site of Ti", "r2SCAN": -0.522, "PBEsol": -0.674, "RPBE": -0.573}, {"member": "Co on a site of Ti", "r2SCAN": -0.483, "PBEsol": -0.759, "RPBE": -0.599, "r2SCAN in VASP": -0.482}, {"member": "Ni on a site of Ti", "note": "The guest's moment differs by over 1 μB between sites, so their energies are of unlike magnetic states. An atom moved by 1.2 Å, so a defect has left the site by which it's listed. The reference is the centred, magnetic form that r²SCAN prefers. ", "r2SCAN": -0.787}, {"member": "Cu on a site of Ti", "r2SCAN": -0.806, "PBEsol": -0.812, "RPBE": -0.762}, {"member": "Ga on a site of Ti", "note": "The two farthest sites differ by 0.030 eV, or 9% of the largest energy near the fault, so the reference is that uncertain.", "r2SCAN": -0.339, "PBEsol": -0.351, "RPBE": -0.336, "r2SCAN in VASP": -0.33}, {"member": "Zr on a site of Ti", "r2SCAN": 0.035, "PBEsol": 0.006, "RPBE": 0.059}, {"member": "Nb on a site of Ti", "r2SCAN": -0.142, "PBEsol": -0.13, "RPBE": -0.109}, {"member": "Mo on a site of Ti", "r2SCAN": -0.372, "PBEsol": -0.363, "RPBE": -0.349}, {"member": "Ru on a site of Ti", "note": "The two farthest sites differ by 0.038 eV, or 4% of the largest energy near the fault, so the reference is that uncertain.", "r2SCAN": -0.996, "PBEsol": -1.05, "RPBE": -1.015}, {"member": "Pd on a site of Ti", "note": "An atom moved by 1.2 Å, so a defect has left the site by which it's listed. The guest lies 0.38 Å off its site at the reference, and not every direction was tried at each site. ", "r2SCAN": -1.654, "PBEsol": -1.629, "RPBE": -1.51}, {"member": "Hf on a site of Ti", "r2SCAN": 0.112, "PBEsol": 0.062, "RPBE": 0.114}, {"member": "Ta on a site of Ti", "r2SCAN": -0.131, "PBEsol": -0.133, "RPBE": -0.101}, {"member": "W on a site of Ti", "r2SCAN": -0.462, "PBEsol": -0.416, "RPBE": -0.406}, {"member": "Pt on a site of Ti", "note": "An atom moved by 1.3 Å, so a defect has left the site by which it's listed. The guest lies 0.58 Å off its site at the reference, and not every direction was tried at each site. ", "r2SCAN": -2.222, "PBEsol": -2.156, "RPBE": -2.0}]}, {"quantity": "the segregation energy on the next site, 2.4 Å from the fault's middle, in eV", "methods_and_checks": ["Each energy is against a site far from the fault, and is negative where the fault binds the guest. r²SCAN relaxed a member in our DFT code, with plane waves and PAW, and any other functional is a single point on that structure, scaled to its own volume but for HSE06 and TASK. These segregation energies haven't been checked against measurements."], "members": [{"member": "a vacancy of Ti", "r2SCAN": 0.318, "PBEsol": 0.304, "RPBE": 0.278}, {"member": "Al on a site of Ti", "r2SCAN": -0.077, "PBEsol": -0.059, "RPBE": -0.061}, {"member": "Si on a site of Ti", "note": "The two farthest sites differ by 0.064 eV, or 17% of the largest energy near the fault, so the reference is that uncertain.", "r2SCAN": -0.279, "PBEsol": -0.265, "RPBE": -0.241}, {"member": "Sc on a site of Ti", "r2SCAN": 0.092, "PBEsol": 0.084, "RPBE": 0.086}, {"member": "V on a site of Ti", "note": "In PBEsol the largest moments at the main sites are 0, 0 and 0 μB, unlike r²SCAN's, so its energies are of another magnetic state. In RPBE the largest moments at the main sites are 0.97, 0 and 0.96 μB, unlike r²SCAN's, so its energies are of another magnetic state.", "r2SCAN": -0.038, "PBEsol": -0.062, "RPBE": -0.062}, {"member": "Cr on a site of Ti", "note": "In PBEsol the largest moments at the main sites are 1.83, 1.82 and 1.85 μB, unlike r²SCAN's, so its energies are of another magnetic state.", "r2SCAN": -0.138, "PBEsol": -0.162, "RPBE": -0.148}, {"member": "Mn on a site of Ti", "note": "In PBEsol the largest moments at the main sites are 3.16, 2.63 and 2.87 μB, unlike r²SCAN's, so its energies are of another magnetic state.", "r2SCAN": -0.01, "PBEsol": -0.134, "RPBE": -0.065}, {"member": "Fe on a site of Ti", "r2SCAN": 0.016, "PBEsol": -0.015, "RPBE": 0.006}, {"member": "Co on a site of Ti", "r2SCAN": 0.031, "PBEsol": -0.047, "RPBE": -0.018, "r2SCAN in VASP": 0.034}, {"member": "Ni on a site of Ti", "note": "The guest's moment differs by over 1 μB between sites, so their energies are of unlike magnetic states. An atom moved by 1.2 Å, so a defect has left the site by which it's listed. The reference is the centred, magnetic form that r²SCAN prefers. ", "r2SCAN": -0.7}, {"member": "Cu on a site of Ti", "r2SCAN": -0.356, "PBEsol": -0.383, "RPBE": -0.424}, {"member": "Ga on a site of Ti", "note": "The two farthest sites differ by 0.030 eV, or 9% of the largest energy near the fault, so the reference is that uncertain.", "r2SCAN": -0.053, "PBEsol": -0.052, "RPBE": -0.042, "r2SCAN in VASP": -0.053}, {"member": "Zr on a site of Ti", "r2SCAN": 0.07, "PBEsol": 0.05, "RPBE": 0.066}, {"member": "Nb on a site of Ti", "r2SCAN": -0.01, "PBEsol": -0.023, "RPBE": -0.018}, {"member": "Mo on a site of Ti", "r2SCAN": -0.1, "PBEsol": -0.129, "RPBE": -0.118}, {"member": "Ru on a site of Ti", "note": "The two farthest sites differ by 0.038 eV, or 4% of the largest energy near the fault, so the reference is that uncertain.", "r2SCAN": -0.239, "PBEsol": -0.295, "RPBE": -0.267}, {"member": "Pd on a site of Ti", "note": "An atom moved by 1.2 Å, so a defect has left the site by which it's listed. The guest lies 0.38 Å off its site at the reference, and not every direction was tried at each site. ", "r2SCAN": -1.664, "PBEsol": -1.602, "RPBE": -1.574}, {"member": "Hf on a site of Ti", "r2SCAN": 0.054, "PBEsol": 0.039, "RPBE": 0.053}, {"member": "Ta on a site of Ti", "r2SCAN": -0.052, "PBEsol": -0.057, "RPBE": -0.052}, {"member": "W on a site of Ti", "r2SCAN": -0.161, "PBEsol": -0.176, "RPBE": -0.169}, {"member": "Pt on a site of Ti", "note": "An atom moved by 1.3 Å, so a defect has left the site by which it's listed. The guest lies 0.58 Å off its site at the reference, and not every direction was tried at each site. ", "r2SCAN": -2.762, "PBEsol": -2.565, "RPBE": -2.531}]}]}